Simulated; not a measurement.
{"series": "Paramagnetic defects on a site of O in quartz-type GeO₂, at the charge +1", "what_changes": "what is there (a small v is a vacancy)", "about": "These values are gathered from the members' own records, and the series may have further members that aren't given here. A pair of members is compared in the methods that have both. The methods disagree on it if two put it in opposite orders, each by more than any stated margin, and it's otherwise too close to tell if one is within that margin. Signs are counted likewise. A percentage is null where the mean size is within the margin. Agreement between methods doesn't show that they're right.", "quantities": [{"quantity": "the principal hyperfine coupling of ⁷³Ge, for the shell and along the axis where it's largest in HSE06, in MHz", "methods_and_checks": ["These are calculated by DFT in VASP, in HSE06, a dielectric-dependent PBE0, r²SCAN and PBEsol, all at HSE06's static structure, with no spin–orbit coupling. Even in the hybrids, a small isotropic part can be off by tens of per cent or more for that reason, as each record's tests on radicals show. Each cell has one k-point. For the same spin density a coupling goes as 1/S. Against measured couplings, HSE06's median error in size was 7% for nuclei other than transition-metal guests' own, which passed our check, and 39% for those, which missed it: d³ and d⁵ ions were too small, and the d⁷ and d⁸ ions of Co, Ni and Cu too large."], "members": [{"member": "N_O, S = 1", "note": "perhaps not the lowest state", "HSE06": 9.8, "DD-PBE0": 10.2, "r²SCAN": 10.7, "PBEsol": 9.76}, {"member": "S_O, S = 1/2", "note": "perhaps not the lowest state", "HSE06": 10.3, "DD-PBE0": 10.6, "r²SCAN": 9.87, "PBEsol": 9.41}, {"member": "v_O, S = 1/2", "note": "never the lowest charge", "HSE06": -670.0, "DD-PBE0": -686.0, "r²SCAN": -652.0, "PBEsol": -617.0}], "agreement": {"margin": 1.0, "all methods": {"on_each_member's_sign": {"agree": 3, "disagree": 0}, "on_each_pair's_order": {"agree": 2, "disagree": 0, "too_close_to_tell": 1}}, "DD-PBE0 against HSE06": {"on_each_member's_sign": {"agree": 3, "disagree": 0}, "on_each_pair's_order": {"agree": 2, "disagree": 0, "too_close_to_tell": 1}, "mean_difference": -5.1, "mean_absolute_difference_as_percent_of_the_mean_size": 2.4, "mean_absolute_difference_in_changes_between_members_as_percent_of_their_mean_size": 2.4}, "r²SCAN against HSE06": {"on_each_member's_sign": {"agree": 3, "disagree": 0}, "on_each_pair's_order": {"agree": 2, "disagree": 0, "too_close_to_tell": 1}, "mean_difference": 6.16, "mean_absolute_difference_as_percent_of_the_mean_size": 2.8, "mean_absolute_difference_in_changes_between_members_as_percent_of_their_mean_size": 2.7}, "PBEsol against HSE06": {"on_each_member's_sign": {"agree": 3, "disagree": 0}, "on_each_pair's_order": {"agree": 2, "disagree": 0, "too_close_to_tell": 1}, "mean_difference": 17.4, "mean_absolute_difference_as_percent_of_the_mean_size": 7.8, "mean_absolute_difference_in_changes_between_members_as_percent_of_their_mean_size": 7.9}}}, {"quantity": "the principal hyperfine coupling of ¹⁷O, for the shell and along the axis where it's largest in HSE06, in MHz", "methods_and_checks": ["These are calculated by DFT in VASP, in HSE06, a dielectric-dependent PBE0, r²SCAN and PBEsol, all at HSE06's static structure, with no spin–orbit coupling. Even in the hybrids, a small isotropic part can be off by tens of per cent or more for that reason, as each record's tests on radicals show. Each cell has one k-point. For the same spin density a coupling goes as 1/S. Against measured couplings, HSE06's median error in size was 7% for nuclei other than transition-metal guests' own, which passed our check, and 39% for those, which missed it: d³ and d⁵ ions were too small, and the d⁷ and d⁸ ions of Co, Ni and Cu too large."], "members": [{"member": "N_O, S = 1", "note": "perhaps not the lowest state", "HSE06": -17.3, "DD-PBE0": -16.8, "r²SCAN": -19.3, "PBEsol": -18.8}, {"member": "S_O, S = 1/2", "note": "perhaps not the lowest state", "HSE06": -34.8, "DD-PBE0": -33.4, "r²SCAN": -41.1, "PBEsol": -38.7}, {"member": "v_O, S = 1/2", "note": "never the lowest charge", "HSE06": -130.0, "DD-PBE0": -130.0, "r²SCAN": -135.0, "PBEsol": -131.0}], "agreement": {"margin": 1.0, "all methods": {"on_each_member's_sign": {"agree": 3, "disagree": 0}, "on_each_pair's_order": {"agree": 3, "disagree": 0}}, "DD-PBE0 against HSE06": {"on_each_member's_sign": {"agree": 3, "disagree": 0}, "on_each_pair's_order": {"agree": 3, "disagree": 0}, "mean_difference": 0.633, "mean_absolute_difference_as_percent_of_the_mean_size": 1.0, "mean_absolute_difference_in_changes_between_members_as_percent_of_their_mean_size": 1.2}, "r²SCAN against HSE06": {"on_each_member's_sign": {"agree": 3, "disagree": 0}, "on_each_pair's_order": {"agree": 3, "disagree": 0}, "mean_difference": -4.43, "mean_absolute_difference_as_percent_of_the_mean_size": 7.3, "mean_absolute_difference_in_changes_between_members_as_percent_of_their_mean_size": 3.8}, "PBEsol against HSE06": {"on_each_member's_sign": {"agree": 3, "disagree": 0}, "on_each_pair's_order": {"agree": 3, "disagree": 0}, "mean_difference": -2.13, "mean_absolute_difference_as_percent_of_the_mean_size": 3.5, "mean_absolute_difference_in_changes_between_members_as_percent_of_their_mean_size": 2.6}}}]}